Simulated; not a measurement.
{"formula": "La3OsO8", "space_group": "P-1", "property": "Bader charges", "method": {"name": "r²SCAN, with Bader's analysis of the density", "program": "our DFT code", "known_error": "In our tests on over 100 crystals, our DFT code's and VASP's mean charges of an element differed by 0.01 e in the median, and by about 0.3 e at most, in perchlorates, where our DFT code's match a calculation with all the electrons."}, "notes": ["Sites are numbered by element in the order of the structure's list, and are given only where an element's atoms differ by 0.05 e or more.", "A Bader charge is not an oxidation state: in a salt it's usually smaller, and in an alloy it also counts how the atoms share the space.", "Our own script averages the atoms' charges, and gives any maximum of the density on a bond between two like atoms of a non-metal or metalloid to those atoms.", "The values leave out spin–orbit coupling.", "The remaining notes are on the crystal's structure and ground state.", "The magnetic orders were compared without spin–orbit coupling, which is strong on Os, and can change which is lowest.", "r²SCAN can choose the wrong magnetic order, or give one to a crystal that really has none."], "caution": "The crystal's structure or ground state is in some doubt; see the notes after the results.", "values": {"mean_charges_e": {"La": 2.18, "Os": 2.75, "O": -1.16}, "charges_of_unlike_sites_e": {"O1": -1.33, "O2": -1.13, "O3": -1.15, "O4": -0.98, "O5": -1.16, "O6": -1.1, "O7": -1.13, "O8": -1.32}, "mean_basin_volumes_Å3": {"La": 18.0, "Os": 9.4, "O": 13.0}}, "structure": {"cell": {"a": 6.232, "b": 7.548, "c": 7.618, "alpha": 110.39, "beta": 90.19, "gamma": 93.17}, "sites": [["La", "2i", 0.2017, 0.106, 0.3384], ["La", "2i", 0.2725, 0.609, 0.3975], ["La", "2i", 0.2725, 0.6542, 0.8933], ["Os", "2i", 0.2594, 0.1784, 0.8203], ["O", "2i", 0.0076, 0.6473, 0.6713], ["O", "2i", 0.0292, 0.7587, 0.1829], ["O", "2i", 0.1997, 0.9666, 0.5916], ["O", "2i", 0.2275, 0.0257, 0.9547], ["O", "2i", 0.307, 0.3275, 0.6642], ["O", "2i", 0.3128, 0.4002, 0.0327], ["O", "2i", 0.4397, 0.8443, 0.2058], ["O", "2i", 0.49, 0.323, 0.3357]], "relaxed_in": "r²SCAN", "starting_structure": "a guess, made by putting other elements into another crystal's structure, and relaxing or resizing it with learned potentials"}, "ground_state": {"method": "r²SCAN", "program": "our DFT code", "energy_above_hull_meV_per_atom": 0, "magnetic_order": "antiferromagnetic"}, "notes_on_the_results": {"notes": ["The remaining notes are on the crystal's structure and ground state.", "Learned potentials relaxed some other structures of this formula and put them higher, and DFT didn't calculate them, so one may still be lower.", "Without a U, the gap in r²SCAN of a compound with moments on an open d shell can be several times too narrow."]}, "run_times": {"this_property": ["Our DFT code, r²SCAN single point with Bader charges (24 atoms, 120 k-points, spin-polarised): 3.4 min on 16 vCPUs (Intel Xeon)."]}}